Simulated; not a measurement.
{"reaction": "RhF6 + HCl → RhClF5 + HF", "what": "Protolysis in the gas: the Cl of HCl takes the place of F on Rh, and that leaves with its H.", "about": "One reaction of two uncharged molecules in the gas. The first is a precursor for atomic layer or chemical vapour deposition, a fragment of one or the product of its earlier exchanges, and the other a co-reactant, etchant, by-product or radical that it may meet. Such reactions run where doses overlap, and are only analogues of those on a surface. The reaction was listed by rule, so the same pair may react faster in another way, and its molecules may never have been made. Each is taken as a monomer, though some, such as BH3 and many of Al's, dimerise. Formulas show which atoms are joined, and no multiple bonds.", "method": {"program": "PySCF 2.15.1, in Gaussian basis sets with density fitting. Elements beyond Kr have scalar-relativistic core potentials, and lighter ones no relativity.", "search": "The learned potential OrbMol-v2 searched each molecule's shapes, conformers and spins. It sought the path from random guesses with the bonds half made, and by drawing the free molecules together, and followed each saddle down on both sides. Isomers of one complex are taken to interconvert freely.", "structures": "The lowest few forms of each molecule and the lowest path's saddles were relaxed in ωB97X-D3(BJ), in def2-TZVP with def2-SVP on C and H. So were that path's intermediates, and the reactants' complex and the deepest one where the potential binds them by over 34 kJ/mol, in one whole spin. That functional also gave the harmonic vibrations (by finite differences), the dipoles, the Mayer bond orders and the Hirshfeld charges, whose free atoms are spherical, spin-restricted Hartree–Fock ones.", "energies": "Single points on those structures in def2-TZVPD, with no counterpoise correction. ωB97M-V is the main method, and each molecule has the spin that is lowest in it. Open shells are unrestricted, and so is a singlet saddle, pair's complex or molecule with a partly filled d shell, where ωB97X-D3(BJ) finds that lower. Those states were tested for stability only in that functional, from which the others start. The d⁰ molecules of Cr, Ru and Os were tested too, unless a doubt says otherwise, but are taken as open shells only where all four functionals prefer that by 8 kJ/mol or more, since exact exchange favours it. Other singlet molecules are restricted and untested. r²SCAN has no exact exchange, and usually puts barriers too low. Spin–orbit coupling is left out, but for the levels of free O, OH and halogen atoms, which are from separate first-order PBE0 runs in our DFT code.", "CCSD(T)": "On restricted Hartree–Fock orbitals with a frozen core, in def2-TZVPP, plus MP2's change on going to def2-QZVPP. It isn't extrapolated to a complete basis. Transition metals' outer s and p shells, and the d shells of Ga to Br and In to I, are correlated in these valence bases with no counterpoise correction, which overbinds their saddles and complexes (by up to 26 kJ/mol, or 39%, in a few tests in MP2).", "thermal_terms": "Ideal gases at 1 bar, of rigid rotors with unscaled harmonic vibrations, each in one conformer. The entropy of modes under about 100 cm⁻¹ is damped by Grimme's formula. All the methods share these terms."}, "known_errors": ["Against measurements on small molecules, ωB97M-V missed three of our five marks. Its reaction enthalpies are off by 7 kJ/mol on average (8%) in 27 cases with no transition metal, which passed, and by 20 (24%) in 14 with one, which missed. Its 16 rates of abstraction are off threefold on average, which passed. Its 12 other rates are off twentyfold, and their changes between like cases by 106%, which missed. The worst are its only two of transition metals: Ti(NMe2)4 with NH3 is ten million times too slow, for no known reason, and Fe(CO)4 with H2, which changes spin, 20,000 times too fast. Its 20 activation energies are off by 7 kJ/mol (42%), which missed. In that order CCSD(T), which lacks that Ti case, is off by 6%, 16%, elevenfold, eightfold and 21%. Four more cases have no calculated rate. Nearly all the rates are of silanes and germanes, and none is of Mo, W, Ru, Rh or Ir, nor of an exchange between centres, a silylation, an addition to an oxo or a transfer of O.", "In 47 random cases with a rate, most of them small, a separate search from other random starts gave one over ten times higher in 1 (2%), by 300,000 times, and over ten times lower in 2.", "DFT refines only the potential's lowest saddle for a stage, unless that fails. "], "molecules": {"RhF6": {"spin": "quartet", "reacting_bonds": ["Rh–F 1.81 Å, order 0.90"], "charges_e": ["Rh +1.05"], "dipole_D": 0.0, "symmetry_number": 24}, "HCl": {"spin": "singlet", "reacting_bonds": ["H–Cl 1.28 Å, order 0.99"], "dipole_D": 1.26, "symmetry_number": 1}, "RhClF5": {"spin": "quartet", "other_spins_over_it_kJ_mol": {"doublet, as one determinant that mixes spins (⟨S²⟩ is 1.76 in ωB97M-V), so the pure spin's gap can be far from this": {"ωB97M-V": 2.3, "PW6B95-D3(BJ)": 16.0, "PBE0-D3(BJ)": 20.1, "r²SCAN-D4": 46.4}}, "reacting_bonds": ["Rh–Cl 2.37 Å, order 0.64"], "charges_e": ["Rh +0.86"], "dipole_D": 4.45, "symmetry_number": 4}, "HF": {"spin": "singlet", "reacting_bonds": ["H–F 0.93 Å, order 0.97"], "dipole_D": 1.9, "symmetry_number": 1}}, "reaction_enthalpy_at_298_K_kJ_mol": {"ωB97M-V": -51.3, "PW6B95-D3(BJ)": -46.8, "PBE0-D3(BJ)": -38.7, "r²SCAN-D4": -26.7, "CCSD(T)": -44.1, "range": "24.6 kJ/mol, 59% of their mean size", "signs": "agree"}, "of_which_zero_point_kJ_mol": 0.7, "reaction_entropy_at_298_K_J_mol_K": 26.4, "ωB97M-V_reaction_free_energy_at_1_bar_kJ_mol": {"100 °C": -60.9, "200 °C": -63.4, "300 °C": -65.9, "400 °C": -68.4}, "paths": [{"whole_spin": "quartet", "tries": 192, "path": "The lowest found, which DFT didn't confirm whole, so it has no rate. A lower one may exist.", "stages": [{"no_way_in": "The potential has a fall into an intermediate, but in ωB97X-D3(BJ) that starts 81 kJ/mol above the free reactants in their lowest states, so it says nothing of their barrier."}, {"saddle_between": "an intermediate that of the reacting bonds has only the old Rh–F and the new H–F and the products' complex, by descents in DFT", "imaginary_mode_cm-1": "117i", "enthalpy_over_the_free_reactants_at_298_K_kJ_mol": {"ωB97M-V": -43.2, "PW6B95-D3(BJ)": -20.4, "PBE0-D3(BJ)": -2.4, "r²SCAN-D4": 57.2, "CCSD(T)": -21.4, "range": "100.4 kJ/mol, 347% of their mean size", "signs": "differ"}, "of_which_zero_point_kJ_mol": 7.1, "entropy_at_298_K_J_mol_K": -98.4, "parting": ["Rh–F 2.61 Å, order 0.20", "H–Cl 3.75 Å, order 0.00"], "forming": ["Rh–Cl 3.01 Å, order 0.22", "H–F 0.95 Å, order 0.90"], "charge_on_the_first_reactants_atoms_e": -0.24, "spin_on_them": 2.07, "structure_Å": "Rh 0.00 0.00 0.00; F 1.62 -0.28 -2.02; F 0.77 -1.52 0.58; F -0.67 -0.92 -1.50; F -0.41 1.56 -0.79; F -1.59 -0.25 0.80; F 0.57 0.90 1.52; Cl 2.76 1.16 0.26; H 0.87 -0.72 -2.37"}], "lowest_complexes_found": [{"what": "an intermediate that of the reacting bonds has only the old Rh–F and the new H–F", "enthalpy_over_the_free_reactants_at_298_K_kJ_mol": {"ωB97M-V": -93.7, "PW6B95-D3(BJ)": -69.7, "PBE0-D3(BJ)": -59.1, "r²SCAN-D4": -6.1, "range": "87.6 kJ/mol, 153% of their mean size", "signs": "agree"}, "entropy_at_298_K_J_mol_K": -101.5, "parting": ["Rh–F 2.11 Å, order 0.36", "H–Cl 1.88 Å, order 0.24"], "forming": ["Rh–Cl 3.63 Å, order 0.02", "H–F 0.99 Å, order 0.76"], "other_bonds_between_the_two": ["F–Cl 2.41 Å, order 0.17"], "charge_on_the_first_reactants_atoms_e": -0.24, "spin_on_them": 2.12}, {"what": "the reactants' complex", "enthalpy_over_the_free_reactants_at_298_K_kJ_mol": {"ωB97M-V": -4.4, "PW6B95-D3(BJ)": 8.5, "PBE0-D3(BJ)": 20.2, "r²SCAN-D4": 43.7, "range": "48.1 kJ/mol, 251% of their mean size", "signs": "differ"}, "entropy_at_298_K_J_mol_K": -97.5, "parting": ["Rh–F 2.01 Å, order 0.39", "H–Cl 1.29 Å, order 0.94"], "forming": ["Rh–Cl 3.38 Å, order 0.04", "H–F 2.35 Å, order 0.00"], "other_bonds_between_the_two": ["F–Cl 2.15 Å, order 0.45"], "charge_on_the_first_reactants_atoms_e": -0.43, "spin_on_them": 2.47}]}], "run_times": ["search over shapes, conformers and spins, with the learned potential OrbMol-v2, 4 runs (2 to 7 atoms): 10 to 31 s each on 4 vCPUs (AMD EPYC, Intel Xeon).", "ωB97X-D3(BJ) relaxations and vibrations, and single points in four functionals, in PySCF, 2 runs (7 atoms): 7,872 to 8,030 s each on 16 vCPUs (AMD EPYC).", "ωB97X-D3(BJ) relaxations and vibrations, and single points in four functionals, in PySCF, 2 runs (2 atoms): 8 to 10 s each on 4 vCPUs (AMD EPYC).", "search for a reaction's path, with the learned potential OrbMol-v2, 2 runs (9 atoms): 210 to 518 s each on 16 vCPUs (AMD EPYC).", "ωB97X-D3(BJ) single points along a path, in PySCF (9 atoms): 2,243 s on 8 vCPUs (AMD EPYC).", "ωB97X-D3(BJ) saddle search and vibrations, and single points in four functionals, in PySCF (9 atoms): 3,720 s on 8 vCPUs (AMD EPYC).", "ωB97X-D3(BJ) relaxation of a complex, its vibrations, and single points in four functionals, in PySCF, 2 runs (9 atoms): 2,020 to 2,689 s each on 8 vCPUs (AMD EPYC, Intel Xeon).", "CCSD(T) in a triple-zeta basis, and MP2 in that and a quadruple-zeta one, in PySCF (9 atoms): 15,192 s on 32 vCPUs (AMD EPYC).", "CCSD(T) in a triple-zeta basis, and MP2 in that and a quadruple-zeta one, in PySCF, 2 runs (7 atoms): 4,445 to 7,225 s each on 16 vCPUs (AMD EPYC, Intel Xeon).", "CCSD(T) in a triple-zeta basis, and MP2 in that and a quadruple-zeta one, in PySCF, 2 runs (2 atoms): 4 s each on 4 vCPUs (AMD EPYC).", "search for forms with the ligands in other places, with the learned potential OrbMol-v2 (7 atoms): 11 s on 4 vCPUs (Intel Xeon)."]}